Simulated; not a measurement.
{"property": "wetting of a surface by a metal: the energies of its first pseudomorphic layers", "metal": "Zn", "substrate": "V(110)", "series": ["Whole layers on V(110), by the metal", "Whole layers of Zn, by the substrate"], "slab": "The slab was cut from the bulk crystal, and its lowest 2 atoms are held. Its cell has 8 atoms.", "method": "Plane-wave PAW DFT, with a dipole correction, a 18×16 k-mesh and 0.15 eV of Gaussian smearing, from which the energies are extrapolated to none. r²SCAN+rVV10 (cutoff 450 eV) chose the structures. PBEsol (420 eV), rev-vdW-DF2 (420 eV) and RPBE (420 eV) relaxed those again wherever they give a value, with no wider search. Each of these has its own lattice constant. In the DFT code each final energy had a search for lower electronic states with collinear spins, which doesn't try every magnetic order. There is no spin–orbit, zero-point or thermal term, and no vibrations were calculated. The free atom is in each method's lowest state, which needn't be the real atom's.", "search": "Each layer has one atom in the face's smallest cell. It was relaxed from each deep hollow of the best stack so far. Each method then relaxed the best again from a shifted start with no symmetry, while the other places may be saddles. The buried layer began as the first, with its atom and the substrate's top one swapped. The face's smallest cell allows nothing with a longer period, such as a slightly denser or looser layer, a dislocation, a ripple, or an alloy or antiferromagnetic order within a layer, any of which could lie lower. The clean face is unreconstructed too, which favours wetting where the real one reconstructs.", "definitions": "A layer's energy is the best stack's with it less the best without it, for each atom, over the unstrained bulk metal. If the first is negative, a whole layer is lower than large islands on this bare surface, so the metal wets it in equilibrium. If it's positive, this pseudomorphic layer alone doesn't wet.", "known_errors": "This method missed our own mark against measurements. In r²SCAN+rVV10 the first layer's sign gave the observed growth in 29 of 35 pairs, and wrongly said 'wets' in 1 and 'does not wet' in 5, while guessing that metals alone are wetted gets 29. Most of the latter misses are cobalt's. Real growth needn't be in equilibrium, and no nitride or carbide was among those pairs. On twelve of their own faces, metals' layers, which should be zero, were within 0.04 eV of it (about 1% of their cohesive energies). The smallest cell can hold a layer that isn't stable. Growing a stack layer by layer can miss a lower one. ", "doubts": ["Some of these results are doubtful; see the notes after them."], "layers'_energies_over_the_bulk_metal_eV": {"layer 1": {"r²SCAN+rVV10": -0.67, "PBEsol": -0.62, "rev-vdW-DF2": -0.61, "RPBE": -0.6}, "layer 2": {"r²SCAN+rVV10": -0.11, "PBEsol": -0.1, "rev-vdW-DF2": -0.1, "RPBE": -0.1}, "layer 3": {"r²SCAN+rVV10": 0.0, "PBEsol": 0.01, "rev-vdW-DF2": 0.01, "RPBE": 0.01}}, "agreement_on_the_sign": {"layer 1": "all 4 methods agree", "layer 2": "all 4 methods agree", "layer 3": "too close to tell, as a value is within 0.04 eV of zero"}, "first_layer's_change_of_the_surface_energy_J_per_m2": {"r²SCAN+rVV10": -1.72, "PBEsol": -1.61, "rev-vdW-DF2": -1.57, "RPBE": -1.48}, "first_layer's_binding_against_free_atoms_eV": {"r²SCAN+rVV10": 2.36, "PBEsol": 2.2, "rev-vdW-DF2": 1.72, "RPBE": 1.34}, "first_layer_buried_under_the_substrate's_top_layer_over_lying_on_it_eV": {"r²SCAN+rVV10": 0.87, "PBEsol": 0.96, "rev-vdW-DF2": 0.96, "RPBE": 0.93}, "free_atom's_unpaired_electrons": {"r²SCAN+rVV10": 0.0, "PBEsol": 0.0, "rev-vdW-DF2": 0.0, "RPBE": 0.0}, "bulk_metal_cohesive_energy_eV": {"r²SCAN+rVV10": 1.69, "PBEsol": 1.58, "rev-vdW-DF2": 1.1, "RPBE": 0.74}, "in_r²SCAN+rVV10": {"surface_cell_ang": [[2.577, 0.0], [1.718, 2.429]], "bulk_metal": "hcp, with a = 2.594 Å and c = 4.880 Å", "principal_strains_of_the_layers_percent": {"against its own hcp (0001)": [14.7, -6.4], "against bcc (110) at the same volume per atom": [-2.5, -2.5]}, "clean_slab": {"work_function_eV": 4.67}, "with 1 layer": {"neighbours_beneath_from_the_first_layer_up": ["2 V at 2.65 Å and 2 V at 3.04 Å, and straight above V at a depth of 4.20 Å"], "bader_charges_from_the_first_layer_up_e": [-0.22], "Hirshfeld_moments_from_the_first_layer_up_muB": [-0.02], "work_function_eV": 5.03, "atoms_ang": ["V 0.000 0.000 2.000", "V 0.859 1.215 4.104", "V 0.000 0.000 6.197", "V 0.860 1.215 8.301", "V 0.002 0.002 10.403", "V 0.861 1.217 12.516", "V 0.003 0.003 14.620", "V 0.862 1.218 16.633", "Zn 1.721 2.433 18.824"]}, "with 2 layers": {"neighbours_beneath_from_the_first_layer_up": ["2 V at 2.64 Å, 1 V at 3.02 Å and 1 V at 3.04 Å, and straight above V at a depth of 4.21 Å", "2 Zn at 2.75 Å and 1 Zn at 3.02 Å"], "bader_charges_from_the_first_layer_up_e": [-0.25, 0.0], "Hirshfeld_moments_from_the_first_layer_up_muB": [0.0, 0.0], "work_function_eV": 4.76, "atoms_ang": ["V 0.000 0.000 2.000", "V 0.859 1.215 4.104", "V 0.000 -0.001 6.197", "V 0.859 1.213 8.302", "V 0.001 -0.003 10.405", "V 0.860 1.211 12.516", "V 0.002 -0.004 14.620", "V 0.861 1.210 16.649", "Zn 1.712 2.430 18.830", "Zn 2.703 3.551 21.140"]}, "with 3 layers": {"neighbours_beneath_from_the_first_layer_up": ["2 V at 2.63 Å, 1 V at 2.99 Å and 1 V at 3.06 Å, and straight above V at a depth of 4.21 Å", "2 Zn at 2.73 Å and 1 Zn at 2.76 Å", "2 Zn at 2.77 Å and 1 Zn at 2.92 Å, and straight above V at a depth of 8.75 Å"], "bader_charges_from_the_first_layer_up_e": [-0.24, -0.04, 0.02], "Hirshfeld_moments_from_the_first_layer_up_muB": [0.0, 0.0, 0.0], "work_function_eV": 4.51, "atoms_ang": ["V 0.000 0.000 2.000", "V 0.859 1.215 4.104", "V 0.001 0.001 6.197", "V 0.862 1.217 8.302", "V 0.004 0.004 10.404", "V 0.864 1.219 12.517", "V 0.006 0.005 14.622", "V 0.868 1.219 16.659", "Zn 1.688 2.461 18.829", "Zn 2.944 3.395 21.060", "Zn 3.545 4.792 23.373"]}, "with the buried layer": {"top_atoms_ang": ["V 0.859 1.213 12.509", "V 0.000 -0.002 14.559", "Zn 0.859 1.212 16.774", "V 1.721 2.424 18.969"]}}, "notes_on_the_results": {"doubts": ["The program questioned the state or energy of the clean slab in r²SCAN+rVV10 (unconfirmed_state).", "The clean slab is magnetic in r²SCAN+rVV10, which may be an artefact, and the energies there include whatever of that magnetism the metal quenches.", "With the buried layer, a layer moved from r²SCAN+rVV10's structure by 0.3 Å in rev-vdW-DF2 and 0.3 Å in RPBE, so that energy is of another structure, which also affects any that is counted from it."]}, "run_times": ["r²SCAN+rVV10 relaxation of a bulk metal in the DFT code, 2 runs (1 to 2 atoms): 10 s each on 8 vCPUs (AMD EPYC).", "r²SCAN+rVV10 relaxation of a clean slab (8 atoms): 446 s on 16 vCPUs (AMD EPYC).", "r²SCAN+rVV10 relaxation of whole layers, with the search for lower states, in the DFT code, 16 runs (9 to 11 atoms): 819 to 2,183 s each on 8 vCPUs (AMD EPYC).", "r²SCAN+rVV10 relaxation of whole layers from a shifted start, with no symmetry, in the DFT code, 4 runs (9 to 11 atoms): 175 to 372 s each on 8 vCPUs (AMD EPYC).", "PBEsol relaxation of a bulk metal in the DFT code, 2 runs (1 to 2 atoms): 8 to 11 s each on 8 vCPUs (AMD EPYC).", "PBEsol relaxation of a clean slab (8 atoms): 26 s on 16 vCPUs (AMD EPYC).", "PBEsol relaxation of whole layers, with the search for lower states, in the DFT code, 4 runs (9 to 11 atoms): 162 to 271 s each on 8 vCPUs (AMD EPYC).", "PBEsol relaxation of whole layers from a shifted start, with no symmetry, in the DFT code, 4 runs (9 to 11 atoms): 55 to 109 s each on 8 vCPUs (AMD EPYC).", "rev-vdW-DF2 relaxation of a bulk metal in the DFT code, 2 runs (1 to 2 atoms): 11 to 12 s each on 8 vCPUs (AMD EPYC).", "rev-vdW-DF2 relaxation of a clean slab (8 atoms): 33 s on 16 vCPUs (AMD EPYC).", "rev-vdW-DF2 relaxation of whole layers, with the search for lower states, in the DFT code, 4 runs (9 to 11 atoms): 176 to 289 s each on 8 vCPUs (AMD EPYC).", "rev-vdW-DF2 relaxation of whole layers from a shifted start, with no symmetry, in the DFT code, 4 runs (9 to 11 atoms): 48 to 119 s each on 8 vCPUs (AMD EPYC).", "RPBE relaxation of a bulk metal in the DFT code, 2 runs (1 to 2 atoms): 8 to 10 s each on 8 vCPUs (AMD EPYC).", "RPBE relaxation of a clean slab (8 atoms): 33 s on 16 vCPUs (AMD EPYC).", "RPBE relaxation of whole layers, with the search for lower states, in the DFT code, 4 runs (9 to 11 atoms): 218 to 416 s each on 8 vCPUs (AMD EPYC).", "RPBE relaxation of whole layers from a shifted start, with no symmetry, in the DFT code, 4 runs (9 to 11 atoms): 48 to 138 s each on 8 vCPUs (AMD EPYC).", "r²SCAN+rVV10 single point of a clean slab, with the search for lower states, in the DFT code (8 atoms): 440 s on 16 vCPUs (AMD EPYC).", "r²SCAN+rVV10 states of a free atom in the DFT code (1 atoms): 23 s on 8 vCPUs (AMD EPYC).", "PBEsol single point of a clean slab, with the search for lower states, in the DFT code (8 atoms): 38 s on 16 vCPUs (AMD EPYC).", "PBEsol states of a free atom in the DFT code (1 atoms): 11 s on 8 vCPUs (AMD EPYC).", "rev-vdW-DF2 single point of a clean slab, with the search for lower states, in the DFT code (8 atoms): 41 s on 16 vCPUs (AMD EPYC).", "rev-vdW-DF2 states of a free atom in the DFT code (1 atoms): 14 s on 8 vCPUs (AMD EPYC).", "RPBE single point of a clean slab, with the search for lower states, in the DFT code (8 atoms): 55 s on 16 vCPUs (AMD EPYC).", "RPBE states of a free atom in the DFT code (1 atoms): 7 s on 8 vCPUs (AMD EPYC)."]}